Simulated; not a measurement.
{"formula": "Ra2NpS6", "space_group": "P4_2/nmc", "property": "effective masses", "method": {"name": "r²SCAN+rVV10 without spin–orbit coupling or phonons, as the bare bands' conductivity masses, averaged over each edge's carriers at 300 K", "program": "The DFT code and BoltzTraP2 26.3.1", "known_error": "We have no test on magnets or on bands as narrow as its electrons', whose masses depend strongly on the functional, and whose real carriers often hop as small polarons."}, "notes": ["A carrier's mass is the harmonic mean over directions.", "The distance to the next band is the least at one k-point, among the states within 0.1 eV of the edge.", "The masses are averaged over magnetic domains.", "A density-of-states mass is that of one band with both spins which would hold as many carriers.", "The moments are held in their order, which a real crystal may have lost at 300 K. Another order, even of nearly the same energy, can halve or double a heavy mass.", "Values are capped at 50 mₑ. A heavier mass is only rough, and the interpolation's noise can make it far too light.", "In reality an actinide's 5f bands are much changed by spin–orbit coupling and by correlation, which are left out, so the figures for any edge that is made of them are only a rough guide.", "Coordinates of k are in the reciprocal axes of the conventional cell.", "The remaining notes are on the crystal's structure and ground state.", "Nearly all the compounds of Ra from which the hull is built are copies of like elements' compounds, so a missing competing phase is likelier than usual.", "A partly filled 5f shell has several states in r²SCAN, and a calculation can end in one that is up to 0.1 eV per atom above the lowest, with another gap and another ranking of the magnetic orders.", "The ground state's moments on neptunium are the spins alone, without the orbital moments that spin–orbit coupling brings. The real moments on neptunium, and their order, may be quite different, or they may vanish.", "r²SCAN puts the filled 5f levels of neptunium too high and the empty ones too low, so the real gap may be much wider than r²SCAN's.", "r²SCAN+rVV10 can choose the wrong magnetic order, or give one to a crystal that really has none."], "caution": "Some of these results are doubtful; see the notes after them.", "structure": {"origin_choice": 2, "cell": {"a": 5.516, "c": 15.966}, "sites": [["Ra", "4c", 0.75, 0.25, 0.1163], ["Np", "2a", 0.75, 0.25, 0.75], ["S", "4d", 0.25, 0.25, 0.2298], ["S", "8g", 0.25, 0.5623, 0.4139]], "relaxed_in": "r²SCAN+rVV10", "starting_structure": "a guess, made by putting other elements into another crystal's structure, with its cell estimated from like compounds, by learned potentials and a fit to DFT's volumes"}, "values": {"electron_mass_mₑ": 3.7, "electron_masses_by_direction_mₑ": {"in the ab plane": 2.5, "along c": "over 50"}, "electron_density_of_states_mass_mₑ": 3.8, "effective_density_of_conduction_states_at_300_K_per_cm3": 1.8e+20, "conduction_bottom_at": "M", "distance_to_the_next_conduction_band_of_its_spin_eV": 0.0, "distance_to_the_conduction_bottom_of_the_other_spin_eV": 0.67, "hole_mass_mₑ": 2.5, "hole_masses_by_direction_mₑ": {"in the ab plane": 2.1, "along c": 4.5}, "hole_density_of_states_mass_mₑ": 2.7, "effective_density_of_valence_states_at_300_K_per_cm3": 1.1e+20, "valence_top_at": "Γ", "distance_to_the_next_valence_band_of_its_spin_eV": 0.0, "distance_to_the_valence_top_of_the_other_spin_eV": 0.23}, "ground_state": {"method": "r²SCAN+rVV10", "program": "dft", "energy_above_hull_meV_per_atom": 4, "magnetic_order": "ferromagnetic", "kind_of_order_is_decided_in_this_method": false}, "notes_on_the_results": {"notes": ["Electrons, whose edge lies at M: 2.48 mₑ in the ab plane and 270 along c, with a harmonic mean of 3.71. Their density-of-states mass, that of one band with both spins which would hold as many carriers as all their valleys do, is 3.75 mₑ. At the edge's own wavevector, the next band of its spin lies 0.01 eV higher. Among the states within 0.1 eV of the edge, that vertical distance falls to zero. The other spin's edge lies about 0.67 eV higher.", "HSE06 puts the valence top near k = (0.43, 0.01, 0), so the holes' masses may differ from these.", "The gap of these bands, 0.85 eV, is well under HSE06's, 2.06, so their edges may be other states than the real ones, or have other shapes.", "The remaining notes are on the crystal's structure and ground state.", "The magnetic order is undecided, since the lowest states are too close to rank with confidence."]}, "run_times": {"this_property": ["r²SCAN+rVV10 single point with band energies, 7 runs (18 atoms, 100 k-points, spin-polarised): from 76 s (bands at 1 k-point) to 4.2 min (bands at 320 k-points) on 16 vCPUs (Intel Xeon), summing to 20 min.", "BoltzTraP2, band interpolation and Boltzmann transport (18 atoms, 18 bands, 438 irreducible k-points): 13 s on 4 vCPUs (Intel Xeon).", "Together these used 5.2 vCPU-hours."]}}